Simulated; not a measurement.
{"formula": "SrPt2In3", "space_group": "Cmcm", "property": "plasma frequency and Fermi velocity", "method": {"name": "r²SCAN", "program": "The DFT code and BoltzTraP2 26.3.1", "known_error": "In our tests on 28 metals, its plasma frequencies missed the measured ones by 13% in the median and were mostly too high, most of all in the magnets Fe and FeSn, at 1.7 and 2.6 times the measured."}, "notes": ["BoltzTraP2 interpolated the bands from 943 irreducible k-points. The sums over the Fermi surface are at 300 K, without spin–orbit coupling. The plasma frequency is Drude's, unscreened. All electrons are taken to have one mean free path λ, which isn't calculated. Correlations that make electrons heavier are left out."], "values": {"plasma_frequency_eV": 4.31, "rms_fermi_velocity_1e5_m_per_s": 6.77, "resistivity_times_mean_free_path_1e-16_ohm_m2": 19.0, "lowest_plasma_frequency_eV": 3.1, "highest_plasma_frequency_eV": 5.03, "resistivity_times_mean_free_path_along_best_axis_1e-16_ohm_m2": 14.5, "resistivity_times_mean_free_path_along_worst_axis_1e-16_ohm_m2": 33.1}, "structure": {"cell": {"a": 10.38, "b": 8.999, "c": 5.805}, "sites": [["Sr", "4c", 0, 0.1311, 0.25], ["Pt", "8e", 0.2718, 0, 0], ["In", "4c", 0, 0.5093, 0.25], ["In", "8g", 0.1719, 0.7721, 0.25]], "relaxed_in": "r²SCAN", "starting_structure": "a guess, made by putting other elements into a known structure and scaling its cell"}, "ground_state": {"method": "r²SCAN", "program": "dft", "energy_above_hull_meV_per_atom": 105, "magnetic_order": "none"}, "notes_on_the_results": {"notes": ["The plasma frequency is 5.03 eV along b, 4.56 along a and 3.10 along c, with a root mean square of 4.31. On their own k-mesh, these sums have 0.35 states per eV and atom at the Fermi level.", "The resistivity times λ is 14.5 × 10⁻¹⁶ Ω m² along b, 17.1 along a and 33.1 along c, with a harmonic mean of 19.0."]}, "run_times": {"this_property": ["r²SCAN single point with band energies, 7 runs (12 atoms, 180 k-points): from 10 s (bands at 58 k-points) to 37 s (bands at 943 k-points) on 16 vCPUs (AMD EPYC), summing to 2.5 min.", "BoltzTraP2, band interpolation and Boltzmann transport, 4 runs (12 atoms, 6 bands): from 6 s (58 irreducible k-points) to 12 s (943 irreducible k-points) on 4 vCPUs (AMD EPYC), summing to 33 s.", "Together these used 41 vCPU-minutes."]}}